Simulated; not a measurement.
{"formula": "AuAsTeO6", "space_group": "P-31c", "property": "Bader charges", "method": {"name": "r²SCAN, with Bader's analysis of the density", "program": "our DFT code", "known_error": "In our tests on over 100 crystals, our DFT code's and VASP's mean charges of an element differed by 0.01 e in the median, and by about 0.3 e at most, in perchlorates, where our DFT code's match a calculation with all the electrons."}, "notes": ["A Bader charge is not an oxidation state: in a salt it's usually smaller, and in an alloy it also counts how the atoms share the space.", "Our own script averages the atoms' charges, and gives any maximum of the density on a bond between two like atoms of a non-metal or metalloid to those atoms.", "Electrons between the atoms, as in an electride, count as an atom's unless the density has a maximum there.", "The values leave out spin–orbit coupling."], "caution": "The crystal's structure or ground state is in some doubt; see the notes after the results.", "values": {"mean_charges_e": {"Au": 0.74, "As": 2.8, "Te": 3.34, "O": -1.15}, "mean_basin_volumes_Å3": {"Au": 22.1, "As": 6.2, "Te": 9.0, "O": 13.4}}, "structure": {"cell": {"a": 5.04, "c": 10.705}, "sites": [["Au", "2b", 0, 0, 0], ["As", "2c", "1/3", "2/3", 0.25], ["Te", "2d", "2/3", "1/3", 0.25], ["O", "12i", 0.0136, 0.3844, 0.1513]], "relaxed_in": "r²SCAN", "starting_structure": "a guess, made by putting other elements into a known structure and scaling its cell"}, "ground_state": {"method": "r²SCAN", "program": "our DFT code", "energy_above_hull_meV_per_atom": 132, "magnetic_order": "none"}, "notes_on_the_results": {"notes": ["The remaining notes are on the crystal's structure and ground state.", "The ground state's bands, in r²SCAN, touch or overlap only slightly, and that functional can close a real gap.", "Spin–orbit coupling takes the ground state's density of states at the Fermi level from 0.08 to 0.11 per eV per atom."]}, "run_times": {"this_property": ["Our DFT code, r²SCAN single point with Bader charges (18 atoms, 500 k-points): 11 s on 16 vCPUs (AMD EPYC)."]}}